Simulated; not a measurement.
{"formula": "Fr3O4At", "space_group": "Imm2", "property": "orbital make-up of the electronic states", "method": {"name": "r²SCAN+rVV10, with Löwdin's projections of the states", "program": "our DFT code", "known_error": "In our tests on 61 crystals, our DFT code and VASP agreed within 0.05 eV on a centre and 1 point on a share nine times in ten, but another choice of orbitals often changes a share by 10 to 60% of itself, and typically moves a centre by 0.1 eV, or by 0.3 for an early metal's d and 0.7 for a metal's p."}, "notes": ["Our DFT code projects the states on free atoms' orbitals, made orthogonal by Löwdin's method, and our own script averages over energy, so counts and shares are approximate.", "A shell's centre is the mean energy of the middle 80% of its filled states, over all its element's atoms, and its marks are the means around their 10% and 90% points. Its count includes its share of the bonds, so a formally empty shell has one too.", "What a shell has below the lowest energy that is counted, as in the 2s bands of N, O and F, is left out, so its count can be short.", "Energies are from the valence-band top, and states are counted down to −12 eV. A shell may have gaps between its marks, so its centre is a mean and needn't be a level. Weight in a distant band can pull a mark far out, and the centre too.", "The shares of the highest filled and the lowest empty state are means over any states that are degenerate with them. Those within 0.3 eV can differ, since a flatter band nearby can outweigh that state.", "These states are calculated without spin–orbit coupling, which would split At 6p.", "The remaining notes are on the crystal's structure and ground state.", "Nearly all the compounds of At and Fr from which the hull is built are copies of like elements' compounds, so a missing competing phase is likelier than usual.", "Spin–orbit coupling, left out unless a result names it, is strong in At. In our r²SCAN tests it raised four astatides' formation energies by 0.2 eV per At atom, lowered KAtF₄'s by as much, and narrowed the astatides' gaps by up to 0.9 eV.", "The gap in r²SCAN+rVV10 is typically 20 to 30% too narrow, by our tests.", "With spin–orbit coupling a gap in r²SCAN+rVV10 is usually too narrow, so it needn't be nearer the real one than the gap without."], "caution": "Some of these results are doubtful; see the notes after them.", "structure": {"cell": {"a": 6.562, "b": 10.125, "c": 6.416}, "sites": [["Fr", "2a", 0, 0, 0], ["Fr", "4d", 0, 0.2488, 0.4747], ["O", "4c", 0.2716, 0, 0.6675], ["O", "4d", 0, 0.297, 0.9499], ["At", "2b", 0, 0.5, 0.9744]], "relaxed_in": "r²SCAN+rVV10", "starting_structure": "a guess, made by putting other elements into another crystal's structure, with its cell estimated from like compounds, by learned potentials and a fit to DFT's volumes"}, "values": {"filled_shells": {"O 2p": {"electrons_per_atom": 5.0, "centre_eV": -2.0, "lower_mark_eV": -5.2, "upper_mark_eV": -0.6}, "At 6p": {"electrons_per_atom": 2.2, "centre_eV": -4.93, "lower_mark_eV": -6.5, "upper_mark_eV": -3.3}}, "shares_within_0.3_eV_of_the_valence_band_top_percent": {"O 2p": 82, "At 6p": 4, "the rest": 14}, "shares_within_0.3_eV_of_the_conduction_band_bottom_percent": {"O 2p": 29, "At 6p": 28, "the rest": 42}, "shares_of_the_highest_filled_state_percent": {"O 2p": 83, "At 6p": 4, "the rest": 13}, "shares_of_the_lowest_empty_state_percent": {"O 2p": 28, "At 6p": 27, "the rest": 44}}, "ground_state": {"method": "r²SCAN+rVV10", "program": "our DFT code", "energy_above_hull_meV_per_atom": 17, "magnetic_order": "none"}, "notes_on_the_results": {"notes": ["The rest of the states lies in shells that aren't named, such as most elements' outer s, or in no orbital, as between the atoms. At the conduction-band bottom it is so large that the named shells are a poor description. Most metals' empty p shells aren't projected on, so their neighbours' counts and shares take in part of that weight."]}, "run_times": {"this_property": ["Our DFT code, r²SCAN+rVV10 single point with density of states (8 atoms, 5×5×5 k-mesh, 11×11×11 k-mesh for the density of states): 22 s on 16 vCPUs (AMD EPYC)."]}}